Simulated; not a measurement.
{"formula": "Y3Al2Si2", "space_group": "Immm", "property": "Bader charges", "method": {"name": "r²SCAN, with Bader's analysis of the density", "program": "our DFT code", "known_error": "In our tests on over 100 crystals, our DFT code's and VASP's mean charges of an element differed by 0.01 e in the median, and by about 0.3 e at most, in perchlorates, where our DFT code's match a calculation with all the electrons."}, "notes": ["A Bader charge is not an oxidation state: in a salt it's usually smaller, and in an alloy it also counts how the atoms share the space.", "Our own script averages the atoms' charges, and gives any maximum of the density on a bond between two like atoms of a non-metal or metalloid to those atoms.", "Electrons between the atoms, as in an electride, count as an atom's unless the density has a maximum there."], "caution": "Some of these results are doubtful; see the notes after them.", "structure": {"cell": {"a": 3.979, "b": 4.241, "c": 18.361}, "sites": [["Y", "2a", 0, 0, 0], ["Y", "4j", 0.5, 0, 0.1879], ["Al", "4i", 0, 0, 0.432], ["Si", "4j", 0.5, 0, 0.3523]], "relaxed_in": "r²SCAN", "starting_structure": "a guess, made by putting other elements into a structure that a learned potential had relaxed, and scaling its cell"}, "values": {"mean_charges_e": {"Y": 1.53, "Al": null, "Si": -2.5}, "mean_basin_volumes_Å3": {"Y": 17.4, "Al": null, "Si": 33.8}, "electrons_outside_the_atoms_per_formula_unit": null}, "ground_state": {"method": "r²SCAN", "program": "our DFT code", "energy_above_hull_meV_per_atom": 32, "magnetic_order": "antiferromagnetic"}, "notes_on_the_results": {"notes": ["The density has maxima away from the nuclei, whose electrons belong to no atom.", "Some are so faint that a small change of the density could remove them. Al has +0.52 e with them and about +0.21 without, so its charge is not settled.", "For the same reason we give no value for the electrons outside the atoms or Al's mean volume.", "The basins leave out 2% of the cell, where the density is under 0.001 electrons per bohr³ or belongs to no atom.", "The remaining notes are on the crystal's structure and ground state.", "Each spin is spread over several atoms or lies between them. The spin density's absolute value adds up to 0.91 μB per formula unit, and the moments within atomic spheres, without their signs, to 0.32. The state that counts as parallel spins has a net moment of 0.64 μB per formula unit. DFT often gives a metal weak moments that the real one lacks, so this one's may not be real."]}, "run_times": {"this_property": ["Our DFT code, r²SCAN single point with Bader charges (14 atoms, 320 k-points, spin-polarised): 3.1 min on 4 vCPUs (Intel Xeon)."]}}